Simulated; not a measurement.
{"reaction": "Rh(acac)(cod) + Al(CH3)3 → Rh(CH3)(cod) + Al(acac)(CH3)2", "what": "Exchange of ligands in the gas: acac on Rh changes places with CH3 on the Al of Al(CH3)3.", "abbreviations": {"acac": "acetylacetonate, C5H7O2", "cod": "1,5-cyclooctadiene, C8H12"}, "about": "One reaction of two uncharged molecules in the gas. The first is a precursor for atomic layer or chemical vapour deposition, a fragment of one or the product of its earlier exchanges, and the other a co-reactant, etchant, by-product or radical that it may meet. Such reactions run where doses overlap, and are only analogues of those on a surface. The reaction was listed by rule, so the same pair may react faster in another way, and its molecules may never have been made. Each is taken as a monomer, though some, such as BH3 and many of Al's, dimerise. Formulas show which atoms are joined, and no multiple bonds.", "method": {"program": "PySCF 2.15.1, in Gaussian basis sets with density fitting. Elements beyond Kr have scalar-relativistic core potentials, and lighter ones no relativity.", "search": "The learned potential OrbMol-v2 searched each molecule's shapes, conformers and spins. It sought the path from random guesses with the bonds half made, and by drawing the free molecules together, and followed each saddle down on both sides. Isomers of one complex are taken to interconvert freely.", "structures": "The lowest few forms of each molecule and the lowest path's saddles were relaxed in ωB97X-D3(BJ), in def2-TZVP with def2-SVP on C and H. So were that path's intermediates, and the reactants' complex and the deepest one where the potential binds them by over 34 kJ/mol, in one whole spin. That functional also gave the harmonic vibrations (by finite differences), the dipoles, the Mayer bond orders and the Hirshfeld charges, whose free atoms are spherical, spin-restricted Hartree–Fock ones.", "energies": "Single points on those structures in def2-TZVPD, with no counterpoise correction. ωB97M-V is the main method, and each molecule has the spin that is lowest in it. Open shells are unrestricted, and so is a singlet saddle, pair's complex or molecule with a partly filled d shell, where ωB97X-D3(BJ) finds that lower. Those states were tested for stability only in that functional, from which the others start. The d⁰ molecules of Cr, Ru and Os were tested too, unless a doubt says otherwise, but are taken as open shells only where all four functionals prefer that by 8 kJ/mol or more, since exact exchange favours it. Other singlet molecules are restricted and untested. r²SCAN has no exact exchange, and usually puts barriers too low. Spin–orbit coupling is left out, but for the levels of free O, OH and halogen atoms, which are from separate first-order PBE0 runs in our DFT code.", "thermal_terms": "Ideal gases at 1 bar, of rigid rotors with unscaled harmonic vibrations, each in one conformer. The entropy of modes under about 100 cm⁻¹ is damped by Grimme's formula. All the methods share these terms.", "rates": "Transition-state theory from the free reactants over each saddle, with Eckart's tunnelling. That is in series with their meeting, as hard spheres 5 Å across, and with the products' parting, by detailed balance with such a meeting (or for a single product, with its falling apart at kT/h). They're forward rates, in the limit of high pressure, with any complex in a steady state. An error of 10 kJ/mol changes one eightfold at 300 °C. The shared entropies' error can be tenfold too, and isn't in the spread."}, "known_errors": ["Against measurements on small molecules, ωB97M-V missed three of our five marks. Its reaction enthalpies are off by 7 kJ/mol on average (8%) in 27 cases with no transition metal, which passed, and by 20 (24%) in 14 with one, which missed. Its 16 rates of abstraction are off threefold on average, which passed. Its 12 other rates are off twentyfold, and their changes between like cases by 106%, which missed. The worst are its only two of transition metals: Ti(NMe2)4 with NH3 is ten million times too slow, for no known reason, and Fe(CO)4 with H2, which changes spin, 20,000 times too fast. Its 20 activation energies are off by 7 kJ/mol (42%), which missed. In that order CCSD(T), which lacks that Ti case, is off by 6%, 16%, elevenfold, eightfold and 21%. Four more cases have no calculated rate. Nearly all the rates are of silanes and germanes, and none is of Mo, W, Ru, Rh or Ir, nor of an exchange between centres, a silylation, an addition to an oxo or a transfer of O.", "In 47 random cases with a rate, most of them small, a separate search from other random starts gave one over ten times higher in 1 (2%), by 300,000 times, and over ten times lower in 2.", "DFT refines only the potential's lowest saddle for a stage, unless that fails. "], "molecules": {"Rh(acac)(cod)": {"spin": "singlet", "reacting_bonds": ["Rh–O 2.05 Å, order 0.35; summed over that group's 2 donor atoms, 0.70"], "charges_e": ["Rh +0.34"], "dipole_D": 0.47, "symmetry_number": 2}, "Al(CH3)3": {"spin": "singlet", "reacting_bonds": ["Al–C 1.96 Å, order 1.05"], "dipole_D": 0.01, "symmetry_number": 6}, "Rh(CH3)(cod)": {"spin": "singlet", "reacting_bonds": ["Rh–C 2.03 Å, order 0.95"], "charges_e": ["Rh +0.34"], "dipole_D": 1.8, "symmetry_number": 1}, "Al(acac)(CH3)2": {"spin": "singlet", "reacting_bonds": ["Al–O 1.85 Å, order 0.67; summed over that group's 2 donor atoms, 1.34"], "charges_e": ["Al +0.50"], "dipole_D": 4.59, "symmetry_number": 2}}, "reaction_enthalpy_at_298_K_kJ_mol": {"ωB97M-V": -52.1, "PW6B95-D3(BJ)": -59.4, "PBE0-D3(BJ)": -56.6, "r²SCAN-D4": -54.2, "range": "7.3 kJ/mol, 13% of their mean size", "signs": "agree"}, "of_which_zero_point_kJ_mol": 0.4, "reaction_entropy_at_298_K_J_mol_K": 9.8, "ωB97M-V_reaction_free_energy_at_1_bar_kJ_mol": {"100 °C": -56.5, "200 °C": -58.8, "300 °C": -61.2, "400 °C": -63.7}, "paths": [{"whole_spin": "singlet", "tries": 312, "path": "The lowest found. A lower one may exist.", "stages": [{"no_saddle_in_DFT": "The potential has one between the reactants' complex and an intermediate with both the old and the new bonds. DFT converged no saddle from it.", "electronic_energy_of_the_potentials_saddle_over_the_free_reactants_kJ_mol": {"ωB97M-V": -70.0, "PW6B95-D3(BJ)": -69.5, "PBE0-D3(BJ)": -60.9, "r²SCAN-D4": -61.6, "range": "9.1 kJ/mol, 14% of their mean size", "signs": "agree"}}, {"saddle_between": "an intermediate with both the old and the new bonds and the products' complex, by descents on the potential, whose saddle is like this one", "imaginary_mode_cm-1": "72i", "enthalpy_over_the_free_reactants_at_298_K_kJ_mol": {"ωB97M-V": -83.3, "PW6B95-D3(BJ)": -91.2, "PBE0-D3(BJ)": -79.6, "r²SCAN-D4": -81.1, "range": "11.6 kJ/mol, 14% of their mean size", "signs": "agree"}, "of_which_zero_point_kJ_mol": 8.9, "entropy_at_298_K_J_mol_K": -211.7, "parting": ["Rh–O 2.09 Å, order 0.23", "Al–C 2.39 Å, order 0.30"], "forming": ["Rh–C 2.10 Å, order 0.82", "Al–O 1.88 Å, order 0.63; summed over that group's 2 donor atoms, 0.79"], "other_bonds_between_the_two": ["Rh–Al 2.61 Å, order 0.24"], "charge_on_the_first_reactants_atoms_e": 0.23, "structure_Å": "Rh 0.00 0.00 0.00; C 0.83 -5.02 -0.75; H 1.43 -5.32 -1.61; H -0.23 -5.03 -1.07; H 0.97 -5.74 0.07; C 1.20 -3.61 -0.36; O 1.05 -2.74 -1.27; C 1.65 -3.34 0.95; H 1.81 -4.19 1.62; C 1.86 -2.05 1.45; C 2.35 -1.86 2.86; H 2.45 -2.81 3.41; H 3.33 -1.36 2.82; H 1.67 -1.19 3.40; O 1.68 -0.98 0.78; C -1.56 1.27 -0.58; H -1.13 2.25 -0.79; C -1.35 0.28 -1.57; H -0.79 0.58 -2.46; C -2.18 -0.97 -1.77; H -3.08 -0.74 -2.37; H -1.57 -1.66 -2.38; C -2.56 -1.67 -0.46; H -3.50 -1.26 -0.05; H -2.76 -2.73 -0.65; C -1.46 -1.56 0.58; H -0.85 -2.45 0.73; C -1.39 -0.58 1.57; H -0.76 -0.80 2.44; C -2.35 0.58 1.74; H -3.27 0.24 2.27; H -1.87 1.31 2.40; C -2.72 1.26 0.41; H -3.60 0.78 -0.05; H -3.02 2.30 0.61; Al 1.82 -1.05 -1.54; C 3.76 -1.27 -1.25; H 4.18 -0.59 -0.49; H 4.00 -2.29 -0.91; H 4.33 -1.11 -2.18; C 1.40 1.23 -0.95; H 2.46 1.00 -1.15; H 1.46 1.94 -0.10; H 1.02 1.77 -1.83; C 1.32 -0.81 -3.44; H 0.27 -1.03 -3.67; H 1.93 -1.51 -4.04; H 1.54 0.21 -3.81"}], "lowest_complexes_found": [{"what": "the products' complex", "enthalpy_over_the_free_reactants_at_298_K_kJ_mol": {"ωB97M-V": -161.3, "PW6B95-D3(BJ)": -164.9, "PBE0-D3(BJ)": -157.3, "r²SCAN-D4": -160.4, "range": "7.6 kJ/mol, 5% of their mean size", "signs": "agree"}, "entropy_at_298_K_J_mol_K": -206.2, "parting": ["Rh–O 3.29 Å, order 0.00", "Al–C 2.88 Å, order 0.12"], "forming": ["Rh–C 2.07 Å, order 0.92", "Al–O 1.85 Å, order 0.70; summed over that group's 2 donor atoms, 1.35"], "other_bonds_between_the_two": ["Rh–Al 2.38 Å, order 0.57", "Rh–C 2.11 Å, order 0.74"], "charge_on_the_first_reactants_atoms_e": 0.19}, {"what": "an intermediate with both the old and the new bonds", "enthalpy_over_the_free_reactants_at_298_K_kJ_mol": {"ωB97M-V": -83.2, "PW6B95-D3(BJ)": -88.3, "PBE0-D3(BJ)": -79.6, "r²SCAN-D4": -80.8, "range": "8.7 kJ/mol, 10% of their mean size", "signs": "agree"}, "entropy_at_298_K_J_mol_K": -198.1, "parting": ["Rh–O 2.09 Å, order 0.28", "Al–C 2.26 Å, order 0.42"], "forming": ["Rh–C 2.13 Å, order 0.72", "Al–O 1.85 Å, order 0.66"], "other_bonds_between_the_two": ["Rh–Al 2.64 Å, order 0.25"], "charge_on_the_first_reactants_atoms_e": 0.2}, {"what": "the reactants' complex", "enthalpy_over_the_free_reactants_at_298_K_kJ_mol": {"ωB97M-V": -75.0, "PW6B95-D3(BJ)": -70.2, "PBE0-D3(BJ)": -65.7, "r²SCAN-D4": -65.4, "range": "9.6 kJ/mol, 14% of their mean size", "signs": "agree"}, "entropy_at_298_K_J_mol_K": -184.7, "parting": ["Rh–O 2.10 Å, order 0.31; summed over that group's 2 donor atoms, 0.53", "Al–C 1.98 Å, order 1.03"], "forming": ["Rh–C 3.11 Å, order 0.06", "Al–O 1.98 Å, order 0.40"], "charge_on_the_first_reactants_atoms_e": 0.34}]}], "rates": {"°C": [100, 200, 300, 400], "log10_rate_constant_cm3_per_molecule_and_s": {"ωB97M-V": [-9.5, -9.5, -9.7, -10.4], "PW6B95-D3(BJ)": [-9.5, -9.5, -9.5, -9.9], "PBE0-D3(BJ)": [-9.5, -9.5, -9.9, -10.7], "r²SCAN-D4": [-9.5, -9.5, -9.8, -10.6], "range": [0.0, 0.0, 0.4, 0.8]}, "ωB97M-V_log10_chance_per_collision": [0.0, 0.0, -0.3, -1.0], "ωB97M-V_limited_at_300_°C_by": "the reactants' meeting, so this is only a ceiling, and the need to line up can make the real rate far lower", "ωB97M-V_tunnelling_factor_at_the_highest_saddle": [1.0, 1.0, 1.0, 1.0]}, "doubts": ["Some of these results are doubtful; see the notes after them."], "notes_on_the_results": {"doubts": ["A stage of the singlet path has no saddle in DFT, and its rate takes that stage to be no bottleneck.", "Its highest saddle lies below the free reactants in electronic energy, where transition-state theory overstates the rate. No barrier was sought on the way into the complex before it."]}, "run_times": ["search over shapes, conformers and spins, with the learned potential OrbMol-v2, 2 runs (25 to 35 atoms): 99 to 163 s each on 16 vCPUs (AMD EPYC).", "ωB97X-D3(BJ) relaxations and vibrations, and single points in four functionals, in PySCF (35 atoms): 6,096 s on 16 vCPUs (AMD EPYC).", "search over shapes, conformers and spins, with the learned potential OrbMol-v2, 2 runs (13 to 23 atoms): 26 to 71 s each on 4 vCPUs (AMD EPYC).", "ωB97X-D3(BJ) relaxations and vibrations, and single points in four functionals, in PySCF (13 atoms): 320 s on 4 vCPUs (AMD EPYC).", "ωB97X-D3(BJ) relaxations and vibrations, and single points in four functionals, in PySCF, 2 runs (23 to 25 atoms): 1,598 to 2,802 s each on 8 vCPUs (AMD EPYC).", "search for a reaction's path, with the learned potential OrbMol-v2 (48 atoms): 3,325 s on 16 vCPUs (AMD EPYC).", "ωB97X-D3(BJ) saddle search and vibrations, and single points in four functionals, in PySCF, 2 runs (48 atoms): 10,908 to 15,248 s each on 32 vCPUs (AMD EPYC).", "ωB97X-D3(BJ) relaxation of a complex, its vibrations, and single points in four functionals, in PySCF, 3 runs (48 atoms): 13,935 to 17,168 s each on 32 vCPUs (AMD EPYC, Intel Xeon).", "search for a reaction's path, with the learned potential OrbMol-v2 (48 atoms): 2,902 s on 32 vCPUs (Intel Xeon)."]}